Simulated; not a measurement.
{"material": "Fm-3m Ni(111) on P6₃/mmc TlInS₂(0001)", "family": "metals on semiconductors and insulators", "design": {"substrate": "TlInS2", "film": "Ni", "fit": 1}, "method": "One abrupt interface between two stoichiometric slabs in vacuum, at 0 K, with the film strained to the substrate. Indices are on the axes of each space group's standard setting. Each crystal was relaxed beforehand in r²SCAN+rVV10 in VASP. The learned potential PET-MAD ranked its faces and endings, and with D3 chose the arrangement, and but for magnetic metals and some other magnets set the film's thinning and inner displacements and each slab's far face, which DFT holds as they are. r²SCAN+rVV10 in our DFT code (PAW, 480 eV, dipole correction) relaxed up to 6 Å on each side of the interface, and the same atoms of each slab alone, for up to three pairs of endings. The values are those of the pair with the highest work of separation less the cost of its two cuts, which is the potential's less what the bare slabs gain in DFT. Band edges are those of the unstrained bulk crystals in HSE06, plus any spin–orbit shift from r²SCAN in VASP, lined up by the atoms' potentials in each slab's middle, and followed to the interface along any field there.", "check_against_measurements": {"summary": "The barriers were compared with published measurements on 249 pairs, whatever face was measured and with a pair's two barriers related by its measured gap, and were 0.45 eV off for electrons and 0.53 for holes (root mean square), with the largest misses on wide gaps. Their differences between two substrates under one metal beat predicting none, though for electrons only narrowly without the gaps of over 5 eV, but those between two metals on one substrate didn't: they were 0.44 eV off against 0.38, though 70% of those measured at 0.2 eV or more had the right sign. The works were compared with those of 62 pairs, mostly from liquid drops on ceramics or glass and then raised by 28% (the median by which the solid metals' calculated surface energies exceed their liquids' measured surface tensions), and were 0.76 J/m² too high on average, most of all on nitrides, SiC and diamond, and their differences were worse than predicting none (1.04 against 0.54 J/m²). The dipole is unchecked. Where two metals' barriers were calculated to differ by 0.65 eV or more, the measured difference was typically a third of that, so a ranking of metals is the calculation's, and may not hold in real contacts. The 25 electron barriers that were calculated at 0.6 eV or less, with 1.5 eV or more for holes, were 0.5 eV too low on average. About a fifth of the library was added after this comparison: most of its magnets, ordered alloys and semimetals, every crystal of over 24 atoms, and those with Pr, Nd or a noble gas. Eleven electron barriers with those metals, seven of them Cr's, were then 0.77 eV off, or 0.43 without Cr on BN, which was 2.2 eV too low. Three more were stopped unfinished.", "properties": {"electron barrier": {"bar": "missed, with an error in a change of substrate of 0.63 eV, against a bar of 0.40 and 1.31 for predicting no change", "least_change_taken_as_resolved": "0.65 eV"}, "hole barrier": {"bar": "missed, with an error in a change of substrate of 0.80 eV, against a bar of 0.40 and 1.71 for predicting no change", "least_change_taken_as_resolved": "0.8 eV"}}, "failed": {"a barrier's change between two metals on one substrate": "an error of 0.44 eV, against a bar of 0.40 and 0.38 for predicting no change", "work of separation": "an error in a change of 1.04 J/m², against a bar of 0.45 and 0.54 for predicting no change"}}, "known_limit": "Against measurements of liquid metals on crystals with a gap, this method's works of separation did worse than predicting no change. They are those of ideal, clean faces, and can be many times the measured ones, above all on diamond, SiC and nitrides.", "warnings": ["Spin–orbit coupling may close or invert TlInS₂'s gap, which these edges don't allow for, so they may be out by a few tenths of an eV.", "Nothing tests how far the two crystals would react in time, or whether this interface could be grown. Other faces, endings or oxygen contents can give very different values."], "caution": "Some of these results are doubtful; see the notes after them.", "substrate": {"formula": "TlInS2", "space_group": "P6_3/mmc", "lattice_lengths_A": [3.842, 3.842, 14.867], "face": "(0001)", "cells_in_the_ending": 2, "outer_planes_before_relaxing": "Tl, S₂ at 2.3 Å", "on_the_relaxed_bare_face": "each element's outermost atom lies at a depth of 0.0 Å for Tl, 1.9 Å for S and 3.3 Å for In", "hse06_gap_eV": 0.78, "r2scan_rvv10_gap_without_spin_orbit_coupling_eV": 0.55, "spin_orbit_coupling_included": true, "bare_ionisation_energy_eV": 4.32, "bare_electron_affinity_eV": 3.54}, "film": {"formula": "Ni", "space_group": "Fm-3m", "lattice_lengths_A": [3.469, 3.469, 3.469], "face": "(111)", "cells_in_the_ending": 1, "outer_planes_before_relaxing": "Ni, Ni at 2.0 Å", "note": "The lattice lengths are the unstrained crystal's, and the bare levels the strained film's.", "bare_work_function_eV": 4.76}, "fit": "9 cells of Ni(111) on 4 of TlInS₂(0001), with [01-1] along [11-20], in 51.1 Å² and 102 atoms; the film is strained by +4.4% and +4.4% in the plane and −4.9% along its normal", "values": {"electron_barrier_eV": 0.08, "hole_barrier_eV": 0.7, "work_of_separation_J_per_m2": 0.83, "shortest_distance_across_A": 2.59, "interface_dipole_eV": 1.13}, "standard_errors": {}, "definitions": {"electron_barrier_eV": "The substrate's conduction edge less the Fermi level.", "hole_barrier_eV": "The Fermi level less the substrate's valence edge.", "work_of_separation_J_per_m2": "The energy to part the interface into two relaxed slabs, with the film still strained.", "shortest_distance_across_A": "The shortest distance between an atom of the substrate and one of the film.", "interface_dipole_eV": "How far joining raises the film's levels against the substrate's, from where a common vacuum level puts them."}, "search": ["the learned potential PET-MAD, with D3's dispersion, relaxed 32 placings, and has a work of separation of 0.97 J/m² for this one", "TlInS₂(0001) is made neutral by a partly filled outer plane, and ends, before relaxing and in 2 cells of its face, in Tl, S₂ at 2.3 Å", "in the search, ferromagnetic Ni kept its bulk's structure throughout"], "other_endings": [], "bonding": "shortest distance across 2.59 Å (Ni–Tl, the film's atom first); contacts within 1.17 times their covalent radii and 0.7 Å of both atoms' shortest: Ni–Tl 11.7 per nm² at 2.59–2.74 Å", "structure": {"cell_A": [[-7.684, 0.0, 0.0], [3.842, -6.655, 0.0], [0.0, 0.0, 48.0]], "symbols": "Tl S S In In S S Tl Tl S S In In S S Tl Tl S S In In S S Tl Tl S S In In S S Tl Tl S S In In S S Tl Tl S S In In S S Tl Ni Ni Ni Ni Ni Ni Ni Ni Ni Ni Ni Ni Ni Ni Ni Ni Ni Ni Ni Ni Ni Ni Ni Ni Ni Ni Ni Ni Ni Ni Ni Ni Ni Ni Ni Ni Ni Ni Ni Ni Ni Ni Ni Ni Ni Ni Ni Ni Ni Ni Ni Ni Ni Ni", "substrate_atoms": 48, "positions_from_the_learned_potential_A": [[-1.89, -5.52, 7.39], [-1.94, -1.12, 9.37], [-3.83, -4.43, 9.33], [1.9, -3.34, 10.79], [-1.9, -3.32, 10.79], [0.02, -2.21, 12.23], [-1.94, -5.56, 12.23], [-1.92, -1.11, 14.51], [-3.84, -4.44, 14.51], [0.0, -2.22, 16.78], [-1.92, -5.55, 16.78], [-5.76, -3.33, 18.22], [-1.92, -3.33, 18.22], [-1.92, -1.11, 19.67], [-3.84, -4.44, 19.67], [0.0, -2.22, 21.94], [-1.92, -5.55, 21.94], [-1.92, -1.11, 24.23], [-3.85, -4.43, 24.21], [1.91, -3.34, 25.68], [-1.94, -3.33, 25.61], [-0.0, -2.22, 27.1], [-1.93, -5.55, 27.14], [-3.7, -4.35, 28.9], [-3.81, -2.2, 7.39], [-0.02, -4.44, 9.37], [-5.75, -1.1, 9.33], [-0.02, -0.01, 10.79], [0.02, -6.64, 10.79], [1.94, -5.53, 12.23], [-3.86, -2.23, 12.23], [0.0, -4.44, 14.51], [-5.76, -1.11, 14.51], [1.92, -5.55, 16.78], [-3.84, -2.22, 16.78], [0.0, 0.0, 18.22], [-3.84, 0.0, 18.22], [0.0, -4.44, 19.67], [-5.76, -1.11, 19.67], [1.92, -5.55, 21.94], [-3.84, -2.22, 21.94], [-0.01, -4.43, 24.23], [-5.73, -1.09, 24.26], [3.83, -6.65, 25.68], [0.05, -6.62, 25.66], [1.96, -5.52, 27.13], [-3.85, -2.22, 27.14], [-5.98, -1.24, 28.9], [-0.98, -4.29, 40.61], [-0.98, -5.76, 38.7], [0.3, -5.02, 36.8], [-0.98, -4.29, 34.89], [-0.98, -5.76, 32.99], [0.3, -5.02, 31.08], [-2.26, -6.5, 40.61], [-6.1, -1.33, 38.7], [-4.82, -0.59, 36.8], [-2.26, -6.5, 34.89], [-6.1, -1.33, 32.99], [-4.82, -0.59, 31.08], [0.3, -2.07, 40.61], [0.3, -3.55, 38.7], [1.59, -2.81, 36.8], [0.3, -2.07, 34.89], [0.3, -3.55, 32.99], [1.59, -2.81, 31.08], [-3.54, -4.29, 40.61], [-3.54, -5.76, 38.7], [-2.26, -5.02, 36.8], [-3.54, -4.29, 34.89], [-3.54, -5.76, 32.99], [-2.26, -5.02, 31.08], [2.87, -6.5, 40.61], [-0.98, -1.33, 38.7], [0.3, -0.59, 36.8], [2.87, -6.5, 34.89], [-0.98, -1.33, 32.99], [0.3, -0.59, 31.08], [-2.26, -2.07, 40.61], [-2.26, -3.55, 38.7], [-0.98, -2.81, 36.8], [-2.26, -2.07, 34.89], [-2.26, -3.55, 32.99], [-0.98, -2.81, 31.08], [1.59, -4.29, 40.61], [1.59, -5.76, 38.7], [2.87, -5.02, 36.8], [1.59, -4.29, 34.89], [1.59, -5.76, 32.99], [2.87, -5.02, 31.08], [0.3, -6.5, 40.61], [-3.54, -1.33, 38.7], [-2.26, -0.59, 36.8], [0.3, -6.5, 34.89], [-3.54, -1.33, 32.99], [-2.26, -0.59, 31.08], [-4.82, -2.07, 40.61], [-4.82, -3.55, 38.7], [-3.54, -2.81, 36.8], [-4.82, -2.07, 34.89], [-4.82, -3.55, 32.99], [-3.54, -2.81, 31.08]], "relaxed_positions_A": [[-1.89, -5.52, 7.39], [-1.94, -1.12, 9.37], [-3.83, -4.43, 9.33], [1.9, -3.34, 10.79], [-1.9, -3.32, 10.79], [0.02, -2.21, 12.23], [-1.94, -5.56, 12.23], [-1.92, -1.11, 14.51], [-3.84, -4.44, 14.51], [0.0, -2.22, 16.78], [-1.92, -5.55, 16.78], [-5.76, -3.33, 18.22], [-1.92, -3.33, 18.22], [-1.92, -1.11, 19.67], [-3.84, -4.44, 19.67], [0.0, -2.22, 21.94], [-1.92, -5.55, 21.94], [-1.92, -1.11, 24.19], [-3.85, -4.43, 24.18], [1.91, -3.33, 25.65], [-1.93, -3.33, 25.59], [-0.01, -2.22, 27.06], [-1.93, -5.55, 27.08], [-3.73, -4.38, 28.88], [-3.81, -2.2, 7.39], [-0.02, -4.44, 9.37], [-5.75, -1.1, 9.33], [-0.02, -0.01, 10.79], [0.02, -6.64, 10.79], [1.94, -5.53, 12.23], [-3.86, -2.23, 12.23], [0.0, -4.44, 14.51], [-5.76, -1.11, 14.51], [1.92, -5.55, 16.78], [-3.84, -2.22, 16.78], [0.0, 0.0, 18.22], [-3.84, 0.0, 18.22], [0.0, -4.44, 19.67], [-5.76, -1.11, 19.67], [1.92, -5.55, 21.94], [-3.84, -2.22, 21.94], [-0.01, -4.43, 24.19], [-5.74, -1.09, 24.21], [3.82, -6.65, 25.65], [0.04, -6.63, 25.63], [1.96, -5.52, 27.09], [-3.85, -2.22, 27.08], [-5.94, -1.22, 28.88], [-0.98, -4.28, 40.71], [-0.98, -5.76, 38.8], [0.3, -5.02, 36.9], [-0.97, -4.28, 34.94], [-0.99, -5.76, 32.99], [0.3, -5.02, 31.04], [-2.26, -6.5, 40.71], [-6.1, -1.33, 38.8], [-4.82, -0.59, 36.9], [-2.25, -6.5, 34.94], [-6.1, -1.33, 33.01], [-4.78, -0.57, 31.1], [0.3, -2.06, 40.71], [0.3, -3.54, 38.8], [1.58, -2.8, 36.9], [0.3, -2.07, 34.94], [0.31, -3.54, 32.98], [1.57, -2.82, 31.09], [-3.54, -4.28, 40.71], [-3.54, -5.76, 38.8], [-2.26, -5.02, 36.9], [-3.53, -4.28, 34.94], [-3.53, -5.77, 33.01], [-2.23, -5.02, 31.08], [2.86, -6.5, 40.71], [-0.98, -1.33, 38.8], [0.3, -0.59, 36.9], [2.86, -6.51, 34.94], [-0.97, -1.33, 32.98], [0.28, -0.58, 31.09], [-2.26, -2.06, 40.71], [-2.26, -3.54, 38.8], [-0.98, -2.8, 36.9], [-2.25, -2.06, 34.94], [-2.26, -3.55, 32.99], [-0.98, -2.81, 31.04], [1.58, -4.28, 40.71], [1.58, -5.76, 38.8], [2.86, -5.02, 36.9], [1.58, -4.29, 34.94], [1.59, -5.76, 32.98], [2.83, -5.05, 31.11], [0.3, -6.5, 40.71], [-3.54, -1.33, 38.8], [-2.26, -0.59, 36.9], [0.31, -6.5, 34.93], [-3.54, -1.34, 32.99], [-2.26, -0.59, 31.04], [-4.82, -2.06, 40.71], [-4.82, -3.54, 38.8], [-3.54, -2.8, 36.9], [-4.81, -2.06, 34.94], [-4.82, -3.54, 33.01], [-3.52, -2.79, 31.08]], "largest_force_eV_per_A": 0.029}, "notes_on_the_results": {"warnings": ["TlInS₂'s bare levels, and so the dipole, are those of its partly filled plane, and may be far from a real surface's. So may the line-up, where the crystals hardly bond."]}, "run_times": ["structure search with the learned potential PET-MAD and D3 (102 atoms): 137 s on 16 vCPUs (AMD EPYC).", "r²SCAN+rVV10 potentials and edges of a bulk crystal in our DFT code (8 atoms): 5 s on 16 vCPUs (AMD EPYC).", "HSE06 band edges of a bulk crystal in our DFT code (8 atoms): 12 s on 16 vCPUs (AMD EPYC).", "r²SCAN+rVV10 relaxation of a slab in our DFT code, 3 runs (48 to 102 atoms): 243 to 1,548 s each on 16 vCPUs (AMD EPYC, Intel Xeon).", "r²SCAN+rVV10 single point of a slab in our DFT code (102 atoms): 482 s on 60 vCPUs (AMD EPYC).", "r²SCAN+rVV10 single point of a slab in our DFT code, 2 runs (48 to 54 atoms): 71 to 148 s each on 16 vCPUs (AMD EPYC, Intel Xeon)."]}